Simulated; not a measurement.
{"formula": "Gd2Pt4ZnSi3", "space_group": "P-4m2", "property": "plasma frequency and Fermi velocity", "method": {"name": "r²SCAN", "program": "The DFT code and BoltzTraP2 26.3.1", "known_error": "In our tests on 28 metals, its plasma frequencies missed the measured ones by 13% in the median and were mostly too high, most of all in the magnets Fe and FeSn, at 1.7 and 2.6 times the measured."}, "notes": ["BoltzTraP2 interpolated the bands from 5194 irreducible k-points. The sums over the Fermi surface are at 300 K, without spin–orbit coupling. The plasma frequency is Drude's, unscreened. All electrons are taken to have one mean free path λ, which isn't calculated. Correlations that make electrons heavier are left out.", "These are the figures of the magnetic order that is given, and can change much with that order.", "The remaining notes are on the crystal's structure and ground state.", "r²SCAN can choose the wrong magnetic order in a metal."], "values": {"plasma_frequency_eV": 3.9, "rms_fermi_velocity_1e5_m_per_s": 4.81, "resistivity_times_mean_free_path_1e-16_ohm_m2": 16.2, "lowest_plasma_frequency_eV": 2.66, "highest_plasma_frequency_eV": 4.4, "resistivity_times_mean_free_path_along_best_axis_1e-16_ohm_m2": 13.0, "resistivity_times_mean_free_path_along_worst_axis_1e-16_ohm_m2": 32.9}, "structure": {"cell": {"a": 4.193, "c": 9.978}, "sites": [["Gd", "2g", 0, 0.5, 0.254], ["Pt", "1a", 0, 0, 0], ["Pt", "1b", 0.5, 0.5, 0], ["Pt", "2g", 0, 0.5, 0.635], ["Zn", "1c", 0.5, 0.5, 0.5], ["Si", "1d", 0, 0, 0.5], ["Si", "2g", 0, 0.5, 0.87]], "relaxed_in": "r²SCAN", "starting_structure": "a guess, made by putting other elements into another crystal's structure, and relaxing or resizing it with learned potentials"}, "ground_state": {"method": "r²SCAN", "program": "dft", "energy_above_hull_meV_per_atom": 0, "magnetic_order": "antiferromagnetic"}, "notes_on_the_results": {"notes": ["The plasma frequency is 4.40 eV in the ab plane and 2.66 along c, with a root mean square of 3.90. On their own k-mesh, these sums have 0.44 states per eV and atom at the Fermi level.", "The resistivity times λ is 13.0 × 10⁻¹⁶ Ω m² in the ab plane and 32.9 along c, with a harmonic mean of 16.2."]}, "run_times": {"this_property": ["r²SCAN single point with band energies, 32 runs (20 atoms, 288 k-points, spin-polarised): from 99 s (bands at 50 k-points) to 7.8 min (bands at 346 k-points) on 16 vCPUs (Intel Xeon), summing to 2.4 h.", "BoltzTraP2, band interpolation and Boltzmann transport, 5 runs (20 atoms, 20 bands): from 4 s (50 irreducible k-points) to 32 s (1,855 irreducible k-points) on 4 vCPUs (AMD EPYC), summing to 61 s.", "BoltzTraP2, band interpolation and Boltzmann transport (20 atoms, 20 bands, 5,194 irreducible k-points): 89 s on 32 vCPUs (Intel Xeon).", "Together these used 39 vCPU-hours."]}}